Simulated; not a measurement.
{"property": "binding of a point defect to a dislocation", "host": "Au", "host_structure": "fcc", "dislocation": "1/2⟨110⟩ edge dislocation", "burgers_vector": "1/2⟨110⟩, 2.89 Å long", "line": "⟨112⟩", "glide_plane": "{111}", "defect": "interstitial B", "series": ["Interstitials at the 1/2⟨110⟩ edge dislocation in Au, by defect", "Interstitial B at the dislocations of Au, by dislocation", "Interstitial B at the 1/2⟨110⟩ edge dislocation in fcc elements, by host"], "definition": "The defect's energy in the perfect crystal less that at its best place found at the core, each over the same cell without it, so that a positive value means attraction. The defect is defined by the atoms added and removed, and may take any shape.", "cell": "A periodic cell of 744 atoms, 10.0 Å long along the line, has two straight dislocations of opposite sign. Each lies 26 Å from the nearest other, and the cell was strained to cancel its mean normal stresses across the line, which leaves shear stresses of up to 0.5 GPa. Like dislocations repeat every 45 Å on a glide plane, which makes a split or spread core narrower than a lone one. One dislocation takes the defect.", "method": "Plane-wave PAW DFT in our DFT code, at 0 K, with no vibrations or spin–orbit coupling. Every run has a cutoff of 330 eV (the middle of its fade, and below the program's default for many elements), with our DFT code's larger frozen core for Au, and Gaussian smearing of 0.25 eV. PBEsol relaxed the structures, at its own lattice. The values in r²SCAN and RPBE are single points on those, scaled to each one's own volume. Each supercell's energy follows our DFT code's search for lower electronic states, magnetic ones included. The reference is a perfect supercell of 288 atoms with the same length along the line. Forces are under 0.02 eV/Å, with the atoms over 12 Å across the line from the defect held, on a 1×1×2 k-mesh that is shifted by a quarter step. Half-shifted meshes of 2×2×6 and 3×3×6 in the two cells, run from the same moments with no new search, change PBEsol's binding by +0.09 eV, which is added to each method's value. They also decide between places within 0.08 eV.", "search": "At the core the learned potential PET-MAD made 72 relaxations, from unlike hollows and other places and from random leaps. DFT relaxed 4 structures: the lowest of those. The perfect crystal was searched likewise, with 1 in DFT.", "known_errors": "This kind of calculation narrowly missed its check against measurements. r²SCAN gave 9 of 13 bindings within a factor of 1.5 (median error 18%), while H in Al, N in Fe, O in Ta and Ag in Al were 36 to 70% too weak. Differences between like cases had 13 of 16 signs right, but a median error of 53%, where 50% was allowed. That covers only the hosts Al, Fe, Ni, Cu, Ag, Ta and W. In a test with embedded-atom potentials, this cell bound a vacancy 16% more strongly in Al and 26% more strongly in Cu than a cell over twice as wide. In 5 DFT repeats, a line at least half as long again changed the binding by 0.015 eV (3%) on average. In 11 random cases, a search twice as wide and from another seed changed none by over 0.03 eV (3%). On nine bindings in Al, Cu, Mo and W, eight of them in smaller cells, r²SCAN in VASP differed by 0.012 eV (2%) on average, and by at most 0.035 eV (9%). On 27 in Al, Nb and Ta it differed by 0.029 eV (4%) on average, and most for Fe, whose moments differed too: by 0.12 eV (14%) in Ta, and by 0.23 eV in Nb, where our DFT code found no binding. In 58 tests of r²SCAN, PBEsol and RPBE on small cells, these settings gave forces within 0.5% of those at 600 eV with the default cores.", "doubts": ["Some of these results are doubtful; see the notes after them."], "binding_energy_eV": {"PBEsol": 0.5, "r²SCAN": 0.52, "RPBE": 0.42}, "agreement": "All find attraction. They span 0.10 eV, or 21% of their mean size.", "by_place": {"about": "PBEsol's binding at each unlike place that it relaxed, on the relaxations' mesh, plus the finer meshes' change of the best place's binding. So the other rows can be 0.1 eV off.", "columns": ["x from the core's middle (Å)", "y", "the clean site's volume (% over the crystal's)", "nearest atoms", "binding (eV)"], "rows": [[-1.6, 2.6, 3.3, "6 Au at 2.14–2.23 Å", 0.5], [0.0, 0.5, 1.6, "6 Au at 2.14–2.22 Å", 0.49], [-1.6, 1.4, 3.1, "5 Au at 2.11–2.19 Å", 0.48], [-1.6, 4.8, 1.9, "6 Au at 2.14–2.20 Å", 0.29]]}, "structures_in_PBEsol": {"about": "Of the main states. Atoms are given in Å from the guest, with z along the line, and at the core y normal to {111}. The crystal's nearest neighbours are 2.89 Å apart. An interstitial's clean site is the six nearest atoms of the clean cell. A Löwdin charge depends on its basis, and suits only a comparison of the two places.", "clean_core": {"atoms_unlike_the_crystal's_by_common_neighbour_analysis_in_5.00_ang_of_line": {"hcp": 10, "other": 9}}, "at_the_core": {"ang_from_the_core's_middle": 3.0, "side": "away from the extra half-plane (stretched)", "clean_site's_Voronoi_volume_percent_over_the_crystal's": 3.3, "nearest_atoms": "6 Au at 2.14–2.23 Å", "host_atoms_that_moved_over_0.3_bonds": 0, "Lowdin_charge_e": -1.14, "moment_added_to_the_cell_muB": 0.0, "atoms": ["B 0.00 0.00 0.00", "Au -0.16 -1.11 -1.82", "Au 0.02 1.24 1.76", "Au -1.66 -1.05 0.94", "Au 1.66 -1.03 0.99", "Au 1.59 1.17 -0.95", "Au -1.62 1.20 -0.94", "Au 0.02 3.43 -0.15", "Au 0.02 -1.03 3.52", "Au -1.21 -3.42 -0.52", "Au -0.03 1.18 -3.48", "Au -3.13 1.27 1.58", "Au 1.54 -3.35 -0.62", "Au 3.20 -1.07 -1.61", "Au 3.16 1.24 1.65", "Au -3.28 -1.03 -1.73", "Au 0.16 -3.36 1.91"]}, "in_the_perfect_crystal": {"nearest_atoms": "6 Au at 2.15–2.16 Å", "host_atoms_that_moved_over_0.3_bonds": 0, "Lowdin_charge_e": -1.15, "moment_added_to_the_cell_muB": 0.0, "atoms": ["B 0.00 0.00 0.00", "Au 0.00 1.25 1.75", "Au 0.00 -1.25 -1.75", "Au -1.53 1.24 -0.88", "Au -1.52 -1.25 0.87", "Au 1.52 1.25 -0.87", "Au 1.53 -1.24 0.87", "Au 0.00 1.18 -3.34", "Au 0.00 -1.18 3.34", "Au -2.91 1.19 1.68", "Au -2.91 -1.19 -1.67", "Au 2.91 1.19 1.67", "Au 2.91 -1.19 -1.68", "Au 0.00 3.57 -0.01", "Au 0.01 -3.57 0.01"]}}, "notes_on_the_results": {"doubts": ["The other methods borrow the main one's correction for the k-mesh. For this guest their difference from it changes between perfect supercells, so their bindings may be a tenth or more off."]}, "run_times": ["PBEsol relaxation of the host alone in the dipole's cell, with a search for lower electronic states, in our DFT code (744 atoms): 308 s on one H100.", "a search of a defect's sites and shapes, with the learned potential PET-MAD, 2 runs (288 to 744 atoms): 423 to 558 s each on 16 vCPUs (AMD EPYC, Intel Xeon).", "PBEsol relaxation of the defect in the dipole's cell, with a search for lower electronic states, in our DFT code, 4 runs (745 atoms): 247 to 274 s each on one H100.", "PBEsol single point of the host alone in the dipole's cell, on a finer mesh, in our DFT code (744 atoms): 249 s on one H100.", "PBEsol single point of the defect in the dipole's cell, on a finer mesh, in our DFT code, 3 runs (745 atoms): 161 to 259 s each on one H100.", "r²SCAN single point of the defect in the dipole's cell, with a search for lower electronic states, in our DFT code (745 atoms): 340 s on one H100.", "r²SCAN single point of the host alone in the dipole's cell, with a search for lower electronic states, in our DFT code (744 atoms): 338 s on one H100.", "RPBE single point of the defect in the dipole's cell, with a search for lower electronic states, in our DFT code (745 atoms): 203 s on one H100.", "RPBE single point of the host alone in the dipole's cell, with a search for lower electronic states, in our DFT code (744 atoms): 200 s on one H100.", "PBEsol relaxation of the host alone in the perfect supercell, with a search for lower electronic states, in our DFT code (288 atoms): 30 s on one H100.", "PBEsol relaxation of the defect in the perfect supercell, with a search for lower electronic states, in our DFT code (289 atoms): 34 s on one H100.", "PBEsol single point of the host alone in the perfect supercell, on a finer mesh, in our DFT code (288 atoms): 30 s on one H100.", "PBEsol single point of the defect in the perfect supercell, on a finer mesh, in our DFT code (289 atoms): 33 s on one H100.", "r²SCAN single point of the defect in the perfect supercell, with a search for lower electronic states, in our DFT code (289 atoms): 43 s on one H100.", "r²SCAN single point of the host alone in the perfect supercell, with a search for lower electronic states, in our DFT code (288 atoms): 42 s on one H100.", "RPBE single point of the defect in the perfect supercell, with a search for lower electronic states, in our DFT code (289 atoms): 28 s on one H100.", "RPBE single point of the host alone in the perfect supercell, with a search for lower electronic states, in our DFT code (288 atoms): 31 s on one H100."]}